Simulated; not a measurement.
{"property": "binding of a point defect to a dislocation", "host": "Ta", "host_structure": "bcc", "dislocation": "1/2⟨111⟩ edge dislocation", "burgers_vector": "1/2⟨111⟩, 2.84 Å long", "line": "⟨112⟩", "glide_plane": "{110}", "defect": "interstitial F", "series": ["Interstitials at the 1/2⟨111⟩ edge dislocation in Ta, by defect", "Interstitial F at the dislocations of Ta, by dislocation", "Interstitial F at the 1/2⟨111⟩ edge dislocation in bcc elements, by host"], "definition": "The defect's energy in the perfect crystal less that at its best place found at the core, each over the same cell without it, so that a positive value means attraction. The defect is defined by the atoms added and removed, and may take any shape.", "cell": "A periodic cell of 414 atoms, 8.0 Å long along the line, has two straight dislocations of opposite sign. Each lies 20 Å from the nearest other, and the cell was strained to cancel its mean normal stresses across the line, which leaves shear stresses of up to 0.3 GPa. One dislocation takes the defect.", "method": "Plane-wave PAW DFT in our DFT code, at 0 K, with no vibrations or spin–orbit coupling. Every run has a cutoff of 330 eV (the middle of its fade, and below the program's default for many elements), with our DFT code's larger frozen core for Ta, and Gaussian smearing of 0.25 eV. PBEsol relaxed the structures, at its own lattice. The values in r²SCAN and RPBE are single points on those, scaled to each one's own volume. Each supercell's energy follows our DFT code's search for lower electronic states, magnetic ones included. The reference is a perfect supercell of 216 atoms with the same length along the line. Forces are under 0.02 eV/Å, with the atoms over 11 Å across the line from the defect held, on a 1×1×2 k-mesh that is shifted by a quarter step. Half-shifted meshes of 2×2×8 and 3×3×8 in the two cells, run from the same moments with no new search, change PBEsol's binding by -0.04 eV, which is added to each method's value. They also decide between places within 0.08 eV.", "search": "At the core the learned potential PET-MAD made 88 relaxations, from unlike hollows and other places and from random leaps. DFT relaxed 4 structures: the lowest of those. The perfect crystal was searched likewise, with 2 in DFT.", "known_errors": "This kind of calculation narrowly missed its check against measurements. r²SCAN gave 9 of 13 bindings within a factor of 1.5 (median error 18%), while H in Al, N in Fe, O in Ta and Ag in Al were 36 to 70% too weak. Differences between like cases had 13 of 16 signs right, but a median error of 53%, where 50% was allowed. That covers only the hosts Al, Fe, Ni, Cu, Ag, Ta and W. In a test with embedded-atom potentials, this cell bound a vacancy 8% more strongly in W and 2% more strongly in Fe than a cell over twice as wide. In 5 DFT repeats, a line at least half as long again changed the binding by 0.015 eV (3%) on average. In 11 random cases, a search twice as wide and from another seed changed none by over 0.03 eV (3%). On nine bindings in Al, Cu, Mo and W, eight of them in smaller cells, r²SCAN in VASP differed by 0.012 eV (2%) on average, and by at most 0.035 eV (9%). On 27 in Al, Nb and Ta it differed by 0.029 eV (4%) on average, and most for Fe, whose moments differed too: by 0.12 eV (14%) in Ta, and by 0.23 eV in Nb, where our DFT code found no binding. In 58 tests of r²SCAN, PBEsol and RPBE on small cells, these settings gave forces within 0.5% of those at 600 eV with the default cores.", "binding_energy_eV": {"PBEsol": 0.95, "r²SCAN": 0.76, "RPBE": 0.9}, "agreement": "All find attraction. They span 0.19 eV, or 22% of their mean size.", "by_place": {"about": "PBEsol's binding at each unlike place that it relaxed, on the relaxations' mesh, plus the finer meshes' change of the best place's binding. So the other rows can be 0.1 eV off.", "columns": ["x from the core's middle (Å)", "y", "the clean site's volume (% over the crystal's)", "nearest atoms", "binding (eV)"], "rows": [[0.9, 1.9, 6.9, "4 Ta at 2.14–2.25 Å", 0.95], [1.1, 1.9, 4.9, "4 Ta at 2.12–2.28 Å", 0.83], [0.8, 2.4, 7.2, "5 Ta at 2.16–2.52 Å", 0.8]]}, "structures_in_PBEsol": {"about": "Of the main states. Atoms are given in Å from the guest, with z along the line, and at the core y normal to {110}. The crystal's nearest neighbours are 2.84 Å apart. An interstitial's clean site is the six nearest atoms of the clean cell. A Löwdin charge depends on its basis, and suits only a comparison of the two places.", "clean_core": {"atoms_unlike_the_crystal's_by_common_neighbour_analysis_in_8.04_ang_of_line": {"other": 13}}, "at_the_core": {"ang_from_the_core's_middle": 2.1, "side": "away from the extra half-plane (stretched)", "clean_site's_Voronoi_volume_percent_over_the_crystal's": 6.9, "nearest_atoms": "4 Ta at 2.14–2.25 Å", "host_atoms_that_moved_over_0.3_bonds": 0, "Lowdin_charge_e": -0.34, "moment_added_to_the_cell_muB": 0.0, "atoms": ["F 0.00 0.00 0.00", "Ta 0.98 -0.11 -1.90", "Ta 1.98 -0.01 1.03", "Ta -1.96 -0.15 1.07", "Ta -0.43 2.17 -0.38", "Ta 0.79 -2.61 -0.23", "Ta -1.81 -2.61 -0.47", "Ta -2.74 -0.12 -1.78", "Ta 0.60 2.20 2.35", "Ta 2.66 2.27 -0.38", "Ta -0.97 -2.55 2.32", "Ta -0.34 -0.09 3.63", "Ta 1.63 -2.44 2.43", "Ta -0.09 -2.53 -2.94", "Ta -1.42 2.12 -3.02", "Ta -2.46 2.18 2.34", "Ta -3.45 2.18 -0.37", "Ta 3.38 -2.30 -0.31", "Ta 1.63 2.23 -3.06", "Ta 3.90 0.09 -1.71"]}, "in_the_perfect_crystal": {"nearest_atoms": "6 Ta at 2.06–2.39 Å", "host_atoms_that_moved_over_0.3_bonds": 0, "Lowdin_charge_e": -0.29, "moment_added_to_the_cell_muB": 0.0, "atoms": ["F 0.00 0.00 0.00", "Ta -1.18 1.45 -0.85", "Ta 1.19 -1.45 0.85", "Ta 0.00 -1.19 -2.06", "Ta 0.00 1.20 2.06", "Ta -1.95 -1.20 0.69", "Ta 1.95 1.20 -0.68", "Ta 0.94 1.18 -3.34", "Ta -0.94 -1.18 3.35", "Ta 2.86 -1.18 -1.98", "Ta -2.86 1.18 1.98", "Ta -2.85 -1.15 -2.02", "Ta -0.94 -3.50 -0.65", "Ta 2.85 1.15 2.02", "Ta 0.94 3.50 0.65", "Ta -3.87 1.18 -0.70", "Ta 3.87 -1.18 0.70", "Ta 1.93 -3.56 -0.67", "Ta -1.93 3.56 0.67", "Ta 0.00 -3.56 2.05", "Ta -1.92 1.19 -3.43", "Ta 0.00 3.56 -2.05", "Ta 1.92 -1.18 3.43"]}}, "run_times": ["PBEsol relaxation of the host alone in the dipole's cell, with a search for lower electronic states, in our DFT code (414 atoms): 88 s on one H200.", "a search of a defect's sites and shapes, with the learned potential PET-MAD, 2 runs (216 to 414 atoms): 224 to 362 s each on 16 vCPUs (AMD EPYC).", "PBEsol relaxation of the defect in the dipole's cell, with a search for lower electronic states, in our DFT code, 4 runs (415 atoms): 81 to 93 s each on one H100.", "PBEsol single point of the host alone in the dipole's cell, on a finer mesh, in our DFT code (414 atoms): 34 s on one H100.", "PBEsol single point of the defect in the dipole's cell, on a finer mesh, in our DFT code (415 atoms): 35 s on one H100.", "r²SCAN single point of the defect in the dipole's cell, with a search for lower electronic states, in our DFT code (415 atoms): 123 s on one H100.", "r²SCAN single point of the host alone in the dipole's cell, with a search for lower electronic states, in our DFT code (414 atoms): 118 s on one H100.", "RPBE single point of the defect in the dipole's cell, with a search for lower electronic states, in our DFT code (415 atoms): 66 s on one H100.", "RPBE single point of the host alone in the dipole's cell, with a search for lower electronic states, in our DFT code (414 atoms): 64 s on one H200.", "PBEsol relaxation of the host alone in the perfect supercell, with a search for lower electronic states, in our DFT code (216 atoms): 687 s on 16 vCPUs (AMD EPYC).", "PBEsol relaxation of the defect in the perfect supercell, with a search for lower electronic states, in our DFT code, 2 runs (217 atoms): 28 to 31 s each on one H100.", "PBEsol single point of the host alone in the perfect supercell, on a finer mesh, in our DFT code (216 atoms): 20 s on one H200.", "PBEsol single point of the defect in the perfect supercell, on a finer mesh, in our DFT code (217 atoms): 23 s on one H100.", "r²SCAN single point of the defect in the perfect supercell, with a search for lower electronic states, in our DFT code (217 atoms): 40 s on one H100.", "r²SCAN single point of the host alone in the perfect supercell, with a search for lower electronic states, in our DFT code (216 atoms): 1,145 s on 16 vCPUs (AMD EPYC).", "RPBE single point of the defect in the perfect supercell, with a search for lower electronic states, in our DFT code (217 atoms): 25 s on one H100.", "RPBE single point of the host alone in the perfect supercell, with a search for lower electronic states, in our DFT code (216 atoms): 814 s on 16 vCPUs (AMD EPYC)."]}